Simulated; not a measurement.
{"series": "Diffusion of Nb in place of Al, with one Al vacancy, along grain boundaries of Al3Sc (L12)", "what_changes": "the boundary", "about": "These values are gathered from the members' own records, and the series may have further members that aren't given here. A pair of members is compared in the methods that have both. The methods disagree on it if two put it in opposite orders, each by more than any stated margin, and it's otherwise too close to tell if one is within that margin. Signs are counted likewise. A percentage is null where the mean size is within the margin. Agreement between methods doesn't show that they're right.", "quantities": [{"quantity": "migration barrier in the easiest direction, in eV", "methods_and_checks": ["r²SCAN forms and saddles in the DFT code, from a learned potential's search, with the other methods as single points on those structures, scaled to their own lattices. They're at 0 K, with one defect in a small periodic cell. Each migration barrier counts from the lowest state in its own cell, so a boundary that binds the mover can have a higher one than the crystal and still carry more. A migration barrier leaves out the cost of forming the defect. Antisites weren't sought beside a guest, while one of the host's own defects stands for any small group that was found with that atom less or more. Too few measurements could be compared to pass or fail our migration barriers in conducting compounds. The mean error of r²SCAN was 1.56 eV for 3 loosely measured activation energies of guests in films of TiN (205% of their size, with all of ours too high). Such measurements disagree widely, and a film may have open gaps between its grains."], "members": [{"member": "Σ5 (210)[001] symmetric tilt boundary", "r²SCAN": 1.08, "PBEsol": 0.85, "RPBE": 0.87}, {"member": "Σ3 (112)[1-10] symmetric tilt boundary", "r²SCAN": 2.72, "PBEsol": 2.49, "RPBE": 2.38}, {"member": "Σ5 (310)[001] symmetric tilt boundary", "note": "For Nb in place of Al, with one Al vacancy, at the boundary: in this narrow cell it can travel through its periodic image, by a closed row of displaced atoms or by leaving a part of itself behind, which is no lone defect's route. Such forms, and the hops whose proposed paths do so, were set aside. ", "r²SCAN": 2.09, "PBEsol": 1.94, "RPBE": 1.85}], "agreement": {"margin": 0.05, "all methods": {"on_each_member's_sign": {"agree": 3, "disagree": 0}, "on_each_pair's_order": {"agree": 3, "disagree": 0}}, "PBEsol against r²SCAN": {"on_each_member's_sign": {"agree": 3, "disagree": 0}, "on_each_pair's_order": {"agree": 3, "disagree": 0}, "mean_difference": -0.203, "mean_absolute_difference_as_percent_of_the_mean_size": 10.4, "mean_absolute_difference_in_changes_between_members_as_percent_of_their_mean_size": 4.9}, "RPBE against r²SCAN": {"on_each_member's_sign": {"agree": 3, "disagree": 0}, "on_each_pair's_order": {"agree": 3, "disagree": 0}, "mean_difference": -0.263, "mean_absolute_difference_as_percent_of_the_mean_size": 13.4, "mean_absolute_difference_in_changes_between_members_as_percent_of_their_mean_size": 7.9}}}, {"quantity": "segregation energy of the lowest state, in eV (negative where it's bound)", "methods_and_checks": ["r²SCAN forms and saddles in the DFT code, from a learned potential's search, with the other methods as single points on those structures, scaled to their own lattices. They're at 0 K, with one defect in a small periodic cell. Each migration barrier counts from the lowest state in its own cell, so a boundary that binds the mover can have a higher one than the crystal and still carry more. A migration barrier leaves out the cost of forming the defect. Antisites weren't sought beside a guest, while one of the host's own defects stands for any small group that was found with that atom less or more. Too few measurements could be compared to pass or fail our migration barriers in conducting compounds. The mean error of r²SCAN was 1.56 eV for 3 loosely measured activation energies of guests in films of TiN (205% of their size, with all of ours too high). Such measurements disagree widely, and a film may have open gaps between its grains. "], "members": [{"member": "Σ5 (210)[001] symmetric tilt boundary", "r²SCAN": -1.33, "PBEsol": -1.31, "RPBE": -1.15}, {"member": "Σ3 (112)[1-10] symmetric tilt boundary", "r²SCAN": -1.86, "PBEsol": -1.58, "RPBE": -1.43}, {"member": "Σ5 (310)[001] symmetric tilt boundary", "note": "For Nb in place of Al, with one Al vacancy, at the boundary: in this narrow cell it can travel through its periodic image, by a closed row of displaced atoms or by leaving a part of itself behind, which is no lone defect's route. Such forms, and the hops whose proposed paths do so, were set aside. ", "r²SCAN": -2.57, "PBEsol": -2.47, "RPBE": -2.24}], "agreement": {"margin": 0.05, "all methods": {"on_each_member's_sign": {"agree": 3, "disagree": 0}, "on_each_pair's_order": {"agree": 3, "disagree": 0}}, "PBEsol against r²SCAN": {"on_each_member's_sign": {"agree": 3, "disagree": 0}, "on_each_pair's_order": {"agree": 3, "disagree": 0}, "mean_difference": 0.133, "mean_absolute_difference_as_percent_of_the_mean_size": 6.9, "mean_absolute_difference_in_changes_between_members_as_percent_of_their_mean_size": 21.0}, "RPBE against r²SCAN": {"on_each_member's_sign": {"agree": 3, "disagree": 0}, "on_each_pair's_order": {"agree": 3, "disagree": 0}, "mean_difference": 0.313, "mean_absolute_difference_as_percent_of_the_mean_size": 16.3, "mean_absolute_difference_in_changes_between_members_as_percent_of_their_mean_size": 20.2}}}, {"quantity": "migration barrier in the easiest direction less the perfect crystal's, in eV", "methods_and_checks": ["r²SCAN forms and saddles in the DFT code, from a learned potential's search, with the other methods as single points on those structures, scaled to their own lattices. They're at 0 K, with one defect in a small periodic cell. Each migration barrier counts from the lowest state in its own cell, so a boundary that binds the mover can have a higher one than the crystal and still carry more. A migration barrier leaves out the cost of forming the defect. Antisites weren't sought beside a guest, while one of the host's own defects stands for any small group that was found with that atom less or more. Too few measurements could be compared to pass or fail our migration barriers in conducting compounds. The mean error of r²SCAN was 1.56 eV for 3 loosely measured activation energies of guests in films of TiN (205% of their size, with all of ours too high). Such measurements disagree widely, and a film may have open gaps between its grains."], "members": [{"member": "Σ5 (210)[001] symmetric tilt boundary", "r²SCAN": -0.28, "PBEsol": -0.46, "RPBE": -0.47}, {"member": "Σ3 (112)[1-10] symmetric tilt boundary", "r²SCAN": 1.36, "PBEsol": 1.18, "RPBE": 1.04}, {"member": "Σ5 (310)[001] symmetric tilt boundary", "note": "For Nb in place of Al, with one Al vacancy, at the boundary: in this narrow cell it can travel through its periodic image, by a closed row of displaced atoms or by leaving a part of itself behind, which is no lone defect's route. Such forms, and the hops whose proposed paths do so, were set aside. ", "r²SCAN": 0.73, "PBEsol": 0.63, "RPBE": 0.51}], "agreement": {"margin": 0.05, "all methods": {"on_each_member's_sign": {"agree": 3, "disagree": 0}, "on_each_pair's_order": {"agree": 3, "disagree": 0}}, "PBEsol against r²SCAN": {"on_each_member's_sign": {"agree": 3, "disagree": 0}, "on_each_pair's_order": {"agree": 3, "disagree": 0}, "mean_difference": -0.153, "mean_absolute_difference_as_percent_of_the_mean_size": 19.4, "mean_absolute_difference_in_changes_between_members_as_percent_of_their_mean_size": 4.9}, "RPBE against r²SCAN": {"on_each_member's_sign": {"agree": 3, "disagree": 0}, "on_each_pair's_order": {"agree": 3, "disagree": 0}, "mean_difference": -0.243, "mean_absolute_difference_as_percent_of_the_mean_size": 30.8, "mean_absolute_difference_in_changes_between_members_as_percent_of_their_mean_size": 7.9}}}, {"quantity": "activation energy of that mover's dilute flux in the easiest direction less the perfect crystal's, in eV (with the segregation energy counted)", "methods_and_checks": ["r²SCAN forms and saddles in the DFT code, from a learned potential's search, with the other methods as single points on those structures, scaled to their own lattices. They're at 0 K, with one defect in a small periodic cell. Each migration barrier counts from the lowest state in its own cell, so a boundary that binds the mover can have a higher one than the crystal and still carry more. A migration barrier leaves out the cost of forming the defect. Antisites weren't sought beside a guest, while one of the host's own defects stands for any small group that was found with that atom less or more. Too few measurements could be compared to pass or fail our migration barriers in conducting compounds. The mean error of r²SCAN was 1.56 eV for 3 loosely measured activation energies of guests in films of TiN (205% of their size, with all of ours too high). Such measurements disagree widely, and a film may have open gaps between its grains. "], "members": [{"member": "Σ5 (210)[001] symmetric tilt boundary", "r²SCAN": -1.61, "PBEsol": -1.77, "RPBE": -1.61}, {"member": "Σ3 (112)[1-10] symmetric tilt boundary", "r²SCAN": -0.5, "PBEsol": -0.4, "RPBE": -0.39}, {"member": "Σ5 (310)[001] symmetric tilt boundary", "note": "For Nb in place of Al, with one Al vacancy, at the boundary: in this narrow cell it can travel through its periodic image, by a closed row of displaced atoms or by leaving a part of itself behind, which is no lone defect's route. Such forms, and the hops whose proposed paths do so, were set aside. ", "r²SCAN": -1.84, "PBEsol": -1.84, "RPBE": -1.73}], "agreement": {"margin": 0.05, "all methods": {"on_each_member's_sign": {"agree": 3, "disagree": 0}, "on_each_pair's_order": {"agree": 3, "disagree": 0}}, "PBEsol against r²SCAN": {"on_each_member's_sign": {"agree": 3, "disagree": 0}, "on_each_pair's_order": {"agree": 3, "disagree": 0}, "mean_difference": -0.02, "mean_absolute_difference_as_percent_of_the_mean_size": 6.6, "mean_absolute_difference_in_changes_between_members_as_percent_of_their_mean_size": 19.4}, "RPBE against r²SCAN": {"on_each_member's_sign": {"agree": 3, "disagree": 0}, "on_each_pair's_order": {"agree": 3, "disagree": 0}, "mean_difference": 0.0733, "mean_absolute_difference_as_percent_of_the_mean_size": 5.6, "mean_absolute_difference_in_changes_between_members_as_percent_of_their_mean_size": 8.2}}}]}